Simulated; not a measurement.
{"material": "P2₁/c LaVO₄(001) on Ibam Ba₂ZnAs₂(110)", "family": "junctions of semiconductors and insulators", "design": {"substrate": "Ba2ZnAs2", "film": "LaVO4", "fit": 1}, "method": "One abrupt interface between two stoichiometric slabs in vacuum, at 0 K, with the film strained to the substrate. Each crystal was relaxed beforehand in r²SCAN+rVV10 in VASP. The learned potential PET-MAD ranked its faces and endings, and with D3 chose the arrangement, and but for a ferromagnet set the film's thinning and inner displacements and each slab's far face, which DFT holds as they are. r²SCAN+rVV10 in our DFT code (PAW, 480 eV, dipole correction) relaxed up to 6 Å on each side of the interface, and the same atoms of each slab alone, for up to three pairs of endings. The values are those of the pair with the highest work of separation less what its two cuts cost in the potential. Band edges are those of the unstrained bulk crystals in HSE06, plus any spin–orbit shift from r²SCAN in VASP, lined up by the atoms' potentials in each slab's middle, and followed to the interface along any field there.", "check_against_measurements": {"summary": "The valence offsets were compared with published measurements on 103 pairs, whatever face was measured, and the conduction offsets on 40, many of them derived from measured gaps. They were 0.91 and 0.93 eV off (root mean square). Half of the valence offsets were within 0.38 eV, but 19 missed by over 1 eV, and the worst by 3.9 eV. Sorted afterwards, those with a face that is said to be made neutral by a partly filled plane, or with a warning of a field, did no better than predicting no change, and those with a gap of over 6 eV were about 1.2 eV off. The work and the dipole are unchecked. About a fifth of the library was added after this comparison: most of its magnets, ordered alloys and semimetals, every crystal of over 24 atoms, and those with Pr, Nd or a noble gas.", "properties": {"valence offset": {"bar": "missed, with a mean error in a change of 0.92 eV, against a bar of 0.35 and 1.76 for predicting no change", "least_change_taken_as_resolved": "0.95 eV"}, "conduction offset": {"bar": "missed, with a mean error in a change of 0.70 eV, against a bar of 0.35 and 1.42 for predicting no change", "least_change_taken_as_resolved": "0.95 eV"}}}, "known_limit": "Our DFT code often warns that a k-mesh, which is shifted off Γ, lacks the crystal's symmetry. For 107 bulk crystals with that warning, the HSE06 gaps were within 0.1 eV of VASP's. Its effect on the slabs is untested.", "warnings": ["Nothing tests whether the two crystals would react, or whether this interface could be grown. Other faces, endings or oxygen contents can give very different values."], "caution": "Some of these results are doubtful; see the notes after them.", "substrate": {"formula": "Ba2ZnAs2", "space_group": "Ibam", "lattice_lengths_A": [6.881, 13.437, 6.543], "face": "(110)", "cells_in_the_ending": 1, "outer_planes_before_relaxing": "Ba, As at 0.8 Å, Ba at 1.7 Å, As at 2.1 Å", "hse06_gap_eV": 1.12, "spin_orbit_coupling_included": true, "bare_ionisation_energy_eV": 2.54, "bare_electron_affinity_eV": 1.43}, "film": {"formula": "LaVO4", "space_group": "P2_1/c", "lattice_lengths_A": [6.707, 7.258, 8.361], "face": "(001)", "cells_in_the_ending": 1, "outer_planes_before_relaxing": "O, O₂ at 0.7 Å, LaV at 1.3 Å, LaO₂ at 1.6 Å", "hse06_gap_eV": 5.12, "spin_orbit_coupling_included": true, "bare_ionisation_energy_eV": 8.62, "bare_electron_affinity_eV": 3.5}, "fit": "2 cells of LaVO₄(001) on 2 of Ba₂ZnAs₂(110), with [100] along [001], in 98.8 Å² and 224 atoms; the film is strained by +4.0% and −2.5% in the plane and −0.2% along its normal", "values": {"valence_offset_eV": -4.51, "conduction_offset_eV": -0.51, "work_of_separation_J_per_m2": 0.62, "shortest_distance_across_A": 2.63, "interface_dipole_eV": 1.57, "alignment": "staggered (type II), with the lower conduction edge in LaVO₄ and the higher valence edge in Ba₂ZnAs₂"}, "standard_errors": {"valence_offset_eV": 0.2, "conduction_offset_eV": 0.2}, "definitions": {"valence_offset_eV": "The film's valence edge less the substrate's.", "conduction_offset_eV": "The film's conduction edge less the substrate's.", "work_of_separation_J_per_m2": "The energy to part the interface into two relaxed slabs, with the film still strained.", "shortest_distance_across_A": "The shortest distance between an atom of the substrate and one of the film.", "interface_dipole_eV": "How far joining raises the film's levels against the substrate's, from where a common vacuum level puts them.", "standard_errors": "Rough allowances for tied endings, a field in a slab or charge in r²SCAN's bands. They aren't statistical, and leave out the method's own error."}, "search": ["the learned potential PET-MAD, with D3's dispersion, relaxed 32 placings, and has a work of separation of 0.72 J/m² for this one", "Ba₂ZnAs₂ ends, before relaxing and in one cell of its face, in Ba, As at 0.8 Å, Ba at 1.7 Å, As at 2.1 Å", "LaVO₄ ends, before relaxing and in one cell of its face, in O, O₂ at 0.7 Å, LaV at 1.3 Å, LaO₂ at 1.6 Å"], "other_endings": [], "bonding": "shortest distance across 2.63 Å (O–Ba, the film's atom first); contacts within 1.17 times their covalent radii and 0.7 Å of both atoms' shortest: O–Ba 9.1 per nm² at 2.63–3.05 Å, La–As 2.0 per nm² at 3.70–3.72 Å", "structure": {"cell_A": [[6.543, 0.0, 0.0], [0.0, 15.096, 0.0], [0.0, 0.0, 57.6]], "symbols": "Ba As Ba As Zn Zn As Ba As Ba Ba As Ba As Zn Zn As Ba As Ba Ba As Ba As Zn Zn As Ba As Ba Ba As Ba As Zn Zn As Ba As Ba Ba As Ba As Zn Zn As Ba As Ba Ba As Ba As Zn Zn As Ba As Ba Ba As Ba As Zn Zn As Ba As Ba Ba As Ba As Zn Zn As Ba As Ba O O O V La O O La V O O O O O O V La O O La V O O O O O O V La O O La V O O O O O O V La O O La V O O O O O O V La O O La V O O O O O O V La O O La V O O O O O O V La O O La V O O O O O O V La O O La V O O O O O O V La O O La V O O O O O O V La O O La V O O O O O O V La O O La V O O O O O O V La O O La V O O O", "substrate_atoms": 80, "positions_from_the_learned_potential_A": [[6.54, 1.23, 6.56], [3.27, 1.23, 7.23], [3.27, 4.4, 8.1], [6.54, 3.68, 8.54], [1.69, 1.82, 9.15], [4.85, 1.82, 9.16], [3.27, 7.46, 9.62], [6.54, 6.68, 9.99], [3.27, 2.52, 11.01], [6.54, 2.57, 11.81], [3.27, 5.56, 12.49], [6.54, 5.62, 13.32], [3.27, 1.34, 14.2], [0.0, 0.64, 14.64], [4.91, 6.27, 15.21], [1.64, 6.27, 15.21], [3.27, 4.35, 15.79], [0.0, 3.65, 16.23], [0.0, 6.93, 17.1], [3.27, 6.98, 17.93], [3.27, 2.43, 18.62], [6.54, 2.48, 19.44], [6.54, 5.76, 20.32], [3.27, 5.05, 20.76], [4.91, 3.14, 21.34], [1.64, 3.14, 21.34], [3.27, 1.22, 21.91], [0.0, 0.52, 22.35], [0.0, 3.79, 23.23], [3.27, 3.84, 24.05], [0.0, 6.84, 24.74], [3.4, 6.92, 25.42], [6.37, 2.55, 26.59], [3.09, 1.85, 26.84], [4.94, 14.73, 27.44], [1.38, 14.91, 27.32], [0.17, 5.51, 27.86], [3.04, 4.71, 29.1], [6.28, 0.44, 29.36], [3.03, 0.69, 29.81], [3.27, 8.77, 6.56], [6.54, 8.78, 7.23], [6.54, 11.95, 8.1], [3.27, 11.23, 8.54], [4.96, 9.37, 9.15], [1.58, 9.37, 9.16], [6.54, 15.0, 9.62], [3.27, 14.23, 9.99], [6.54, 10.07, 11.01], [3.27, 10.12, 11.81], [0.0, 13.11, 12.49], [3.27, 13.17, 13.32], [6.54, 8.89, 14.2], [3.27, 8.19, 14.64], [1.64, 13.82, 15.21], [4.91, 13.82, 15.21], [6.54, 11.9, 15.79], [3.27, 11.2, 16.23], [3.27, 14.48, 17.1], [6.54, 14.53, 17.93], [0.0, 9.98, 18.62], [3.27, 10.03, 19.44], [3.27, 13.3, 20.32], [0.0, 12.6, 20.76], [1.64, 10.68, 21.34], [4.91, 10.68, 21.34], [6.54, 8.77, 21.91], [3.27, 8.06, 22.35], [3.27, 11.34, 23.23], [6.54, 11.39, 24.05], [3.27, 14.39, 24.74], [6.42, 14.46, 25.42], [3.45, 10.09, 26.69], [0.18, 9.35, 26.93], [1.9, 7.32, 27.33], [4.92, 7.21, 27.44], [3.08, 13.13, 27.84], [0.34, 12.28, 29.2], [3.56, 7.94, 29.36], [0.3, 8.02, 29.91], [1.02, 0.54, 51.04], [5.16, 14.11, 50.35], [0.49, 3.9, 50.5], [6.25, 0.28, 49.99], [2.94, 0.3, 49.63], [2.77, 12.91, 49.59], [5.14, 1.61, 49.76], [4.96, 4.13, 49.29], [1.63, 4.1, 49.31], [0.65, 15.0, 48.59], [2.64, 2.74, 49.0], [0.64, 4.38, 47.93], [4.9, 13.53, 47.63], [2.9, 0.29, 47.11], [4.64, 3.15, 47.07], [3.8, 14.07, 46.47], [0.51, 14.03, 46.4], [0.33, 1.55, 46.16], [2.67, 5.31, 46.05], [2.47, 2.76, 45.96], [5.74, 2.79, 45.81], [4.89, 14.51, 45.26], [0.16, 4.09, 45.25], [4.67, 2.38, 44.58], [2.5, 0.73, 44.38], [0.46, 14.11, 43.71], [2.27, 3.7, 43.7], [1.41, 0.32, 43.13], [4.66, 0.36, 42.98], [4.5, 12.86, 42.83], [0.27, 1.54, 42.75], [0.11, 4.14, 42.59], [3.36, 4.09, 42.44], [2.5, 15.02, 41.88], [4.32, 2.8, 41.86], [2.28, 4.51, 41.2], [0.11, 13.71, 40.99], [4.61, 0.32, 40.33], [6.43, 3.18, 40.31], [5.57, 14.12, 39.75], [2.28, 14.07, 39.6], [2.12, 1.57, 39.44], [4.43, 5.35, 39.37], [4.27, 2.75, 39.21], [0.97, 2.79, 39.06], [0.12, 14.51, 38.5], [1.93, 4.09, 38.49], [6.44, 2.38, 37.81], [4.26, 0.73, 37.61], [2.23, 14.11, 36.94], [4.04, 3.7, 36.93], [3.19, 0.32, 36.38], [6.46, 0.36, 36.3], [6.29, 12.85, 36.12], [2.06, 1.55, 35.98], [1.8, 4.18, 35.93], [5.02, 4.16, 35.63], [4.32, 15.0, 35.14], [5.88, 2.81, 34.95], [3.8, 4.76, 34.6], [1.79, 13.72, 34.21], [6.4, 0.35, 33.23], [1.71, 3.29, 33.57], [0.83, 14.06, 32.84], [4.07, 14.02, 33.0], [3.84, 1.59, 32.45], [6.03, 5.18, 33.01], [6.13, 2.71, 32.46], [2.83, 3.0, 32.3], [2.06, 14.23, 31.69], [3.94, 4.2, 31.76], [1.73, 2.77, 31.03], [1.02, 8.09, 51.04], [5.16, 6.56, 50.35], [0.49, 11.45, 50.5], [6.25, 7.83, 49.99], [2.94, 7.84, 49.63], [2.77, 5.36, 49.59], [5.14, 9.16, 49.76], [4.96, 11.67, 49.29], [1.63, 11.65, 49.31], [0.65, 7.46, 48.59], [2.64, 10.28, 49.0], [0.64, 11.93, 47.93], [4.9, 5.99, 47.63], [2.9, 7.84, 47.11], [4.64, 10.7, 47.07], [3.8, 6.52, 46.47], [0.51, 6.48, 46.4], [0.33, 9.09, 46.16], [2.67, 12.86, 46.05], [2.47, 10.3, 45.96], [5.74, 10.33, 45.81], [4.89, 6.96, 45.26], [0.16, 11.64, 45.25], [4.67, 9.93, 44.58], [2.5, 8.28, 44.38], [0.46, 6.56, 43.71], [2.27, 11.25, 43.7], [1.41, 7.86, 43.13], [4.66, 7.91, 42.98], [4.5, 5.31, 42.83], [0.27, 9.09, 42.75], [0.11, 11.69, 42.59], [3.36, 11.64, 42.44], [2.5, 7.47, 41.88], [4.32, 10.34, 41.86], [2.28, 12.06, 41.2], [0.11, 6.16, 40.99], [4.61, 7.87, 40.33], [6.43, 10.73, 40.31], [5.57, 6.57, 39.75], [2.28, 6.52, 39.6], [2.12, 9.12, 39.44], [4.43, 12.89, 39.37], [4.27, 10.29, 39.21], [0.97, 10.34, 39.06], [0.12, 6.96, 38.5], [1.93, 11.64, 38.49], [6.44, 9.93, 37.81], [4.26, 8.28, 37.61], [2.23, 6.56, 36.94], [4.04, 11.25, 36.93], [3.22, 7.87, 36.36], [6.5, 7.87, 36.34], [6.19, 5.32, 36.11], [2.11, 9.13, 36.02], [1.9, 11.69, 35.87], [5.17, 11.61, 35.75], [4.34, 7.55, 35.09], [6.03, 10.24, 35.14], [4.15, 12.04, 34.46], [1.57, 6.62, 34.32], [6.1, 7.87, 32.65], [1.54, 10.86, 33.58], [0.59, 6.47, 32.94], [3.84, 6.61, 32.87], [3.4, 9.09, 32.62], [6.18, 12.83, 32.46], [5.64, 10.38, 32.76], [2.41, 10.43, 32.19], [1.69, 6.28, 31.67], [3.61, 11.61, 31.85], [0.99, 10.31, 31.13]], "relaxed_positions_A": [[6.54, 1.23, 6.56], [3.27, 1.23, 7.23], [3.27, 4.4, 8.1], [6.54, 3.68, 8.54], [1.69, 1.82, 9.15], [4.85, 1.82, 9.16], [3.27, 7.46, 9.62], [6.54, 6.68, 9.99], [3.27, 2.52, 11.01], [6.54, 2.57, 11.81], [3.27, 5.56, 12.49], [6.54, 5.62, 13.32], [3.27, 1.34, 14.2], [0.0, 0.64, 14.64], [4.91, 6.27, 15.21], [1.64, 6.27, 15.21], [3.27, 4.35, 15.79], [0.0, 3.65, 16.23], [0.0, 6.93, 17.1], [3.27, 6.98, 17.93], [3.27, 2.43, 18.62], [6.54, 2.48, 19.44], [6.54, 5.76, 20.32], [3.27, 5.05, 20.76], [4.91, 3.14, 21.34], [1.64, 3.14, 21.34], [3.27, 1.22, 21.91], [0.0, 0.52, 22.35], [0.0, 3.79, 23.23], [3.27, 3.84, 24.05], [0.0, 6.84, 24.74], [3.39, 6.9, 25.46], [6.39, 2.57, 26.56], [3.1, 1.88, 26.84], [4.93, 14.79, 27.46], [1.42, 14.92, 27.34], [0.14, 5.51, 27.89], [3.05, 4.7, 29.07], [6.27, 0.52, 29.39], [3.05, 0.72, 29.8], [3.27, 8.77, 6.56], [6.54, 8.78, 7.23], [6.54, 11.95, 8.1], [3.27, 11.23, 8.54], [4.96, 9.37, 9.15], [1.58, 9.37, 9.16], [6.54, 15.0, 9.62], [3.27, 14.23, 9.99], [6.54, 10.07, 11.01], [3.27, 10.12, 11.81], [0.0, 13.11, 12.49], [3.27, 13.17, 13.32], [6.54, 8.89, 14.2], [3.27, 8.19, 14.64], [1.64, 13.82, 15.21], [4.91, 13.82, 15.21], [6.54, 11.9, 15.79], [3.27, 11.2, 16.23], [3.27, 14.48, 17.1], [6.54, 14.53, 17.93], [0.0, 9.98, 18.62], [3.27, 10.03, 19.44], [3.27, 13.3, 20.32], [0.0, 12.6, 20.76], [1.64, 10.68, 21.34], [4.91, 10.68, 21.34], [6.54, 8.77, 21.91], [3.27, 8.06, 22.35], [3.27, 11.34, 23.23], [6.54, 11.39, 24.05], [3.27, 14.39, 24.74], [6.43, 14.43, 25.47], [3.43, 10.11, 26.65], [0.16, 9.39, 26.94], [1.87, 7.33, 27.35], [4.92, 7.23, 27.45], [3.12, 13.13, 27.93], [0.27, 12.32, 29.18], [3.55, 7.94, 29.39], [0.28, 8.04, 29.92], [0.99, 0.54, 51.04], [5.14, 14.11, 50.35], [0.46, 3.9, 50.51], [6.23, 0.28, 49.99], [2.92, 0.29, 49.63], [2.75, 12.91, 49.6], [5.12, 1.6, 49.76], [4.93, 4.12, 49.3], [1.6, 4.1, 49.31], [0.62, 15.0, 48.59], [2.62, 2.73, 49.0], [0.61, 4.37, 47.94], [4.88, 13.53, 47.64], [2.87, 0.29, 47.12], [4.61, 3.15, 47.07], [3.78, 14.06, 46.48], [0.49, 14.03, 46.4], [0.31, 1.54, 46.16], [2.65, 5.31, 46.06], [2.45, 2.75, 45.96], [5.72, 2.78, 45.81], [4.87, 14.51, 45.26], [0.14, 4.09, 45.25], [4.65, 2.37, 44.58], [2.47, 0.73, 44.38], [0.44, 14.11, 43.71], [2.25, 3.7, 43.7], [1.39, 0.31, 43.14], [4.64, 0.36, 42.98], [4.48, 12.86, 42.83], [0.25, 1.53, 42.75], [0.09, 4.14, 42.59], [3.34, 4.09, 42.44], [2.48, 15.02, 41.88], [4.29, 2.79, 41.87], [2.26, 4.51, 41.21], [0.09, 13.7, 41.0], [4.59, 0.31, 40.33], [6.41, 3.18, 40.32], [5.55, 14.11, 39.75], [2.26, 14.06, 39.6], [2.09, 1.57, 39.44], [4.41, 5.34, 39.37], [4.24, 2.74, 39.21], [0.95, 2.79, 39.06], [0.09, 14.51, 38.5], [1.91, 4.09, 38.49], [6.41, 2.37, 37.82], [4.24, 0.73, 37.62], [2.21, 14.11, 36.95], [4.02, 3.7, 36.94], [3.16, 0.32, 36.38], [6.43, 0.36, 36.23], [6.3, 12.85, 36.11], [2.02, 1.56, 36.0], [1.79, 4.18, 35.89], [5.01, 4.16, 35.64], [4.28, 14.99, 35.13], [5.89, 2.82, 34.98], [3.8, 4.76, 34.59], [1.8, 13.71, 34.21], [6.4, 0.35, 33.31], [1.71, 3.28, 33.58], [0.82, 14.07, 32.86], [4.07, 14.04, 32.96], [3.86, 1.6, 32.44], [6.06, 5.18, 33.01], [6.14, 2.7, 32.41], [2.83, 3.01, 32.3], [2.04, 14.29, 31.69], [3.92, 4.23, 31.77], [1.73, 2.78, 31.03], [0.99, 8.09, 51.04], [5.14, 6.56, 50.35], [0.46, 11.45, 50.51], [6.23, 7.83, 49.99], [2.92, 7.84, 49.63], [2.75, 5.36, 49.6], [5.12, 9.15, 49.76], [4.93, 11.67, 49.3], [1.6, 11.65, 49.31], [0.62, 7.45, 48.59], [2.62, 10.28, 49.0], [0.61, 11.92, 47.94], [4.88, 5.98, 47.64], [2.87, 7.84, 47.12], [4.61, 10.7, 47.07], [3.78, 6.52, 46.48], [0.49, 6.48, 46.4], [0.31, 9.09, 46.16], [2.65, 12.85, 46.06], [2.45, 10.3, 45.96], [5.72, 10.33, 45.81], [4.87, 6.96, 45.26], [0.14, 11.64, 45.25], [4.65, 9.92, 44.58], [2.47, 8.27, 44.38], [0.44, 6.56, 43.71], [2.25, 11.24, 43.7], [1.39, 7.86, 43.14], [4.64, 7.91, 42.98], [4.48, 5.31, 42.83], [0.25, 9.08, 42.75], [0.09, 11.68, 42.59], [3.34, 11.64, 42.44], [2.48, 7.47, 41.88], [4.29, 10.34, 41.87], [2.26, 12.05, 41.21], [0.09, 6.15, 41.0], [4.59, 7.86, 40.33], [6.41, 10.73, 40.32], [5.55, 6.57, 39.75], [2.26, 6.52, 39.6], [2.09, 9.11, 39.44], [4.41, 12.89, 39.37], [4.24, 10.29, 39.21], [0.95, 10.34, 39.06], [0.09, 6.96, 38.5], [1.91, 11.64, 38.49], [6.41, 9.92, 37.82], [4.24, 8.27, 37.62], [2.21, 6.56, 36.95], [4.02, 11.24, 36.94], [3.2, 7.86, 36.35], [6.48, 7.87, 36.29], [6.19, 5.32, 36.11], [2.09, 9.13, 36.04], [1.92, 11.71, 35.82], [5.19, 11.6, 35.77], [4.34, 7.54, 35.09], [6.05, 10.22, 35.15], [4.19, 12.04, 34.45], [1.56, 6.65, 34.33], [6.09, 7.88, 32.67], [1.54, 10.89, 33.58], [0.59, 6.49, 32.94], [3.84, 6.64, 32.84], [3.41, 9.13, 32.6], [6.18, 12.86, 32.44], [5.66, 10.42, 32.76], [2.42, 10.47, 32.18], [1.7, 6.31, 31.68], [3.6, 11.66, 31.85], [1.0, 10.35, 31.12]], "largest_force_eV_per_A": 0.027}, "notes_on_the_results": {"warnings": ["In r²SCAN's narrower gaps the two crystals' bands overlap, so charge that passes between them may make the offsets too small."]}, "run_times": ["structure search with the learned potential PET-MAD and D3 (224 atoms): 591 s on 16 vCPUs (AMD EPYC).", "r²SCAN+rVV10 potentials and edges of a bulk crystal in our DFT code, 2 runs (10 to 24 atoms): 11 to 20 s each on 16 vCPUs (AMD EPYC).", "HSE06 band edges of a bulk crystal in our DFT code (10 atoms): 13 s on 16 vCPUs (AMD EPYC).", "HSE06 band edges of a bulk crystal in our DFT code (24 atoms): 9 s on 60 vCPUs (AMD EPYC).", "r²SCAN+rVV10 relaxation of a slab in our DFT code, 3 runs (80 to 224 atoms): 170 to 1,800 s each on 16 vCPUs (AMD EPYC, Intel Xeon).", "r²SCAN+rVV10 single point of a slab in our DFT code, 3 runs (80 to 224 atoms): 72 to 518 s each on 16 vCPUs (AMD EPYC, Intel Xeon)."]}